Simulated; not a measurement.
{"series": "Guests on In's site in InAlP2 (P-4m2)", "what_changes": "the guest", "about": "These values are gathered from the members' own records, and the series may have further members that aren't given here. A pair of members is compared in the methods that have both. The methods disagree on it if two put it in opposite orders, each by more than any stated margin, and it's otherwise too close to tell if one is within that margin. Signs are counted likewise. A percentage is null where the mean size is within the margin. Agreement between methods doesn't show that they're right.", "quantities": [{"quantity": "the donor level, at which it stops being positive, in eV below the conduction-band bottom", "methods_and_checks": ["Each member is one guest atom in a supercell at one k-point, corrected for the cell's size, and usually by a larger cell in r²SCAN, which in narrow gaps has four. With VASP its structures were searched for in PBEsol and relaxed in r²SCAN, with rVV10 where that is named. The hybrids HSE06 and DD-RSH-CAM, in our DFT code, start mainly from those and from each other's, and r²SCAN's levels are set against HSE06's band edges, so the three aren't independent. Spin–orbit coupling is left out. Where an element has several sites, members may be on different ones. A value that isn't settled is left out, and the members' own records have further doubts. On 104 measured levels r²SCAN was 14% of the gap off on average, which passed our mark. It missed on 3d metals on a site and in Ge. On 105 measured levels HSE06 was 13% of the gap off on average, which passed our mark. It missed on 3d metals on a site, on interstitials and in Ge. On 98 measured levels DD-RSH-CAM was 16% of the gap off on average, which passed our mark. It missed on 3d metals on a site, on interstitials, in Ge, on single acceptors, on interstitial hydrogen and on 3d metals. The tests of the method as it's run here weren't blind: the calculation, and our rules for which values count, were refined after results on those cases had been seen, though nothing was fitted to them. In earlier blind tests against measurement, all three passed our mark on hydrogen and missed it on single donors, and r²SCAN passed it on 3d metals and missed it on single acceptors. A level in the gap is never negative, so the tally of signs says nothing here."], "members": [{"member": "Li", "note": "None is counted, though there may be one, in HSE06 and DD-RSH-CAM. It isn't settled in r²SCAN."}, {"member": "Be", "note": "None was found in each method."}, {"member": "B", "note": "None was found in each method."}, {"member": "C", "r²SCAN": 1.0, "HSE06": 0.87, "DD-RSH-CAM": 0.92}, {"member": "Na", "note": "It is (+1/−1) in r²SCAN. It has no larger supercell.", "r²SCAN": 1.87, "HSE06": 1.91, "DD-RSH-CAM": 1.96}, {"member": "Mg", "note": "None was found in r²SCAN and HSE06. It isn't settled in DD-RSH-CAM."}, {"member": "Si", "note": "A hydrogen-like model gives it in r²SCAN. A spread carrier makes it less sure in HSE06. It isn't settled in DD-RSH-CAM.", "r²SCAN": 0.05, "HSE06": 0.09}, {"member": "K", "note": "It was also given starting structures that our other runs suggested, which other members may have lacked.", "r²SCAN": 1.75, "HSE06": 1.77, "DD-RSH-CAM": 1.79}, {"member": "Ca", "note": "None is counted, though there may be one, in r²SCAN and HSE06. It isn't settled in DD-RSH-CAM."}, {"member": "Sc", "note": "None was found in each method."}, {"member": "Ti", "r²SCAN": 1.31, "HSE06": 1.64, "DD-RSH-CAM": 1.88}, {"member": "V", "note": "None was found in HSE06 and DD-RSH-CAM.", "r²SCAN": 1.96}, {"member": "Cr", "note": "None was found in DD-RSH-CAM.", "r²SCAN": 1.76, "HSE06": 2.1}, {"member": "Mn", "note": "None was found in HSE06 and DD-RSH-CAM.", "r²SCAN": 2.08}, {"member": "Fe", "note": "None was found in each method."}, {"member": "Co", "note": "None was found in HSE06. It isn't settled in DD-RSH-CAM.", "r²SCAN": 2.12}, {"member": "Ni", "note": "None was found in HSE06. It isn't settled in DD-RSH-CAM. It has no larger supercell.", "r²SCAN": 2.21}, {"member": "Cu", "note": "None was found in r²SCAN. None is counted, though there may be one, in HSE06. It isn't settled in DD-RSH-CAM."}, {"member": "Zn", "note": "None was found in r²SCAN and HSE06. It isn't settled in DD-RSH-CAM."}, {"member": "Ga", "note": "None was found in each method."}, {"member": "Ge", "note": "It isn't settled in r²SCAN.", "HSE06": 0.4, "DD-RSH-CAM": 0.41}, {"member": "As", "r²SCAN": 1.21, "HSE06": 1.18, "DD-RSH-CAM": 1.18}, {"member": "Sr", "note": "It is (+2/0) in HSE06 and DD-RSH-CAM. None is counted, though there may be one, in r²SCAN.", "HSE06": 2.03, "DD-RSH-CAM": 2.05}, {"member": "Y", "note": "None was found in each method."}, {"member": "Zr", "note": "It rests on a trapped carrier's orbital in r²SCAN.", "r²SCAN": 0.84, "HSE06": 0.79, "DD-RSH-CAM": 0.83}, {"member": "Nb", "r²SCAN": 1.32, "HSE06": 1.4, "DD-RSH-CAM": 1.47}, {"member": "Mo", "r²SCAN": 1.02, "HSE06": 1.19, "DD-RSH-CAM": 1.27}, {"member": "Ru", "r²SCAN": 1.33, "HSE06": 1.45, "DD-RSH-CAM": 1.54}, {"member": "Rh", "r²SCAN": 1.57, "HSE06": 1.71, "DD-RSH-CAM": 1.74}, {"member": "Pd", "r²SCAN": 1.84, "HSE06": 1.96, "DD-RSH-CAM": 2.01}, {"member": "Ag", "note": "None is counted, though there may be one, in r²SCAN.", "HSE06": 2.15, "DD-RSH-CAM": 2.18}, {"member": "Cd", "note": "None was found in r²SCAN and HSE06. It isn't settled in DD-RSH-CAM."}, {"member": "Sn", "note": "It isn't settled in r²SCAN and DD-RSH-CAM.", "HSE06": 0.16}, {"member": "Sb", "r²SCAN": 0.93, "HSE06": 0.91, "DD-RSH-CAM": 0.92}, {"member": "Ba", "r²SCAN": 1.8, "HSE06": 1.69, "DD-RSH-CAM": 1.72}, {"member": "La", "note": "None was found in each method."}, {"member": "Ce", "note": "None was found in HSE06 and DD-RSH-CAM.", "r²SCAN": 1.91}, {"member": "Gd", "note": "None was found in each method. Its 4f electrons are held in the core."}, {"member": "Er", "note": "None was found in each method. Its 4f electrons are held in the core."}, {"member": "Hf", "note": "It rests on a trapped carrier's orbital in r²SCAN.", "r²SCAN": 0.6, "HSE06": 0.5, "DD-RSH-CAM": 0.54}, {"member": "Ta", "r²SCAN": 1.07, "HSE06": 1.09, "DD-RSH-CAM": 1.16}, {"member": "W", "r²SCAN": 0.86, "HSE06": 0.94, "DD-RSH-CAM": 1.0}, {"member": "Re", "r²SCAN": 1.43, "HSE06": 1.49, "DD-RSH-CAM": 1.53}, {"member": "Ir", "r²SCAN": 1.44, "HSE06": 1.56, "DD-RSH-CAM": 1.59}, {"member": "Pt", "r²SCAN": 1.71, "HSE06": 1.8, "DD-RSH-CAM": 1.84}, {"member": "Au", "r²SCAN": 1.92, "HSE06": 2.04, "DD-RSH-CAM": 2.07}, {"member": "Pb", "r²SCAN": 0.83, "HSE06": 0.76, "DD-RSH-CAM": 0.75}, {"member": "Bi", "r²SCAN": 1.31, "HSE06": 1.31, "DD-RSH-CAM": 1.3}], "agreement": {"margin": 0.05, "all methods": {"on_each_member's_sign": {"agree": 26, "disagree": 0, "too_close_to_tell": 1}, "on_each_pair's_order": {"agree": 303, "disagree": 12, "too_close_to_tell": 30}}, "HSE06 against r²SCAN": {"on_each_member's_sign": {"agree": 23, "disagree": 0, "too_close_to_tell": 1}, "on_each_pair's_order": {"agree": 243, "disagree": 7, "too_close_to_tell": 26}, "mean_difference": 0.0575, "mean_absolute_difference_as_percent_of_the_mean_size": 7.8, "mean_absolute_difference_in_changes_between_members_as_percent_of_their_mean_size": 25.2}, "DD-RSH-CAM against r²SCAN": {"on_each_member's_sign": {"agree": 22, "disagree": 0}, "on_each_pair's_order": {"agree": 197, "disagree": 9, "too_close_to_tell": 25}, "mean_difference": 0.0932, "mean_absolute_difference_as_percent_of_the_mean_size": 9.6, "mean_absolute_difference_in_changes_between_members_as_percent_of_their_mean_size": 33.9}}}, {"quantity": "the acceptor level, at which it turns negative, in eV above the valence-band top", "methods_and_checks": ["Each member is one guest atom in a supercell at one k-point, corrected for the cell's size, and usually by a larger cell in r²SCAN, which in narrow gaps has four. With VASP its structures were searched for in PBEsol and relaxed in r²SCAN, with rVV10 where that is named. The hybrids HSE06 and DD-RSH-CAM, in our DFT code, start mainly from those and from each other's, and r²SCAN's levels are set against HSE06's band edges, so the three aren't independent. Spin–orbit coupling is left out. Where an element has several sites, members may be on different ones. A value that isn't settled is left out, and the members' own records have further doubts. On 104 measured levels r²SCAN was 14% of the gap off on average, which passed our mark. It missed on 3d metals on a site and in Ge. On 105 measured levels HSE06 was 13% of the gap off on average, which passed our mark. It missed on 3d metals on a site, on interstitials and in Ge. On 98 measured levels DD-RSH-CAM was 16% of the gap off on average, which passed our mark. It missed on 3d metals on a site, on interstitials, in Ge, on single acceptors, on interstitial hydrogen and on 3d metals. The tests of the method as it's run here weren't blind: the calculation, and our rules for which values count, were refined after results on those cases had been seen, though nothing was fitted to them. In earlier blind tests against measurement, all three passed our mark on hydrogen and missed it on single donors, and r²SCAN passed it on 3d metals and missed it on single acceptors. A level in the gap is never negative, so the tally of signs says nothing here."], "members": [{"member": "Li", "note": "A spread carrier makes it less sure in HSE06 and DD-RSH-CAM. It isn't settled in r²SCAN.", "HSE06": 0.27, "DD-RSH-CAM": 0.38}, {"member": "Be", "note": "A hydrogen-like model gives it in each method.", "r²SCAN": 0.06, "HSE06": 0.06, "DD-RSH-CAM": 0.06}, {"member": "B", "note": "None was found in each method."}, {"member": "C", "r²SCAN": 1.56, "HSE06": 1.51, "DD-RSH-CAM": 1.62}, {"member": "Na", "note": "It is (+1/−1) in r²SCAN. It has no larger supercell.", "r²SCAN": 0.4, "HSE06": 0.49, "DD-RSH-CAM": 0.59}, {"member": "Mg", "note": "It is probably shallower than is given in r²SCAN. A spread carrier makes it less sure in HSE06. It isn't settled in DD-RSH-CAM.", "r²SCAN": 0.07, "HSE06": 0.21}, {"member": "Si", "note": "None was found in r²SCAN and HSE06. It isn't settled in DD-RSH-CAM."}, {"member": "K", "note": "It was also given starting structures that our other runs suggested, which other members may have lacked.", "r²SCAN": 0.73, "HSE06": 0.74, "DD-RSH-CAM": 0.84}, {"member": "Ca", "note": "It rests on a trapped carrier's orbital in r²SCAN. It isn't settled in DD-RSH-CAM.", "r²SCAN": 0.35, "HSE06": 0.23}, {"member": "Sc", "note": "None was found in each method."}, {"member": "Ti", "r²SCAN": 1.85, "HSE06": 1.79, "DD-RSH-CAM": 1.82}, {"member": "V", "r²SCAN": 1.79, "HSE06": 1.62, "DD-RSH-CAM": 1.57}, {"member": "Cr", "r²SCAN": 1.26, "HSE06": 1.01, "DD-RSH-CAM": 0.79}, {"member": "Mn", "r²SCAN": 0.68, "HSE06": 0.43, "DD-RSH-CAM": 0.42}, {"member": "Fe", "r²SCAN": 1.12, "HSE06": 0.74, "DD-RSH-CAM": 0.85}, {"member": "Co", "note": "It isn't settled in DD-RSH-CAM.", "r²SCAN": 0.6, "HSE06": 0.31}, {"member": "Ni", "note": "It isn't settled in DD-RSH-CAM. It has no larger supercell.", "r²SCAN": 0.76, "HSE06": 0.38}, {"member": "Cu", "note": "It isn't settled in r²SCAN and DD-RSH-CAM.", "HSE06": 0.39}, {"member": "Zn", "note": "It is probably shallower than is given in r²SCAN. A spread carrier makes it less sure in HSE06. It isn't settled in DD-RSH-CAM.", "r²SCAN": 0.1, "HSE06": 0.24}, {"member": "Ga", "note": "None was found in each method."}, {"member": "Ge", "note": "None is counted, though there may be one, in r²SCAN.", "HSE06": 2.17, "DD-RSH-CAM": 2.28}, {"member": "As", "r²SCAN": 2.12, "HSE06": 2.12, "DD-RSH-CAM": 2.19}, {"member": "Sr", "note": "It rests on a trapped carrier's orbital in r²SCAN.", "r²SCAN": 0.56, "HSE06": 0.39, "DD-RSH-CAM": 0.5}, {"member": "Y", "note": "None was found in each method."}, {"member": "Zr", "note": "None is counted, though there may be one, in r²SCAN.", "HSE06": 2.26, "DD-RSH-CAM": 2.32}, {"member": "Nb", "r²SCAN": 2.2, "HSE06": 2.16, "DD-RSH-CAM": 2.23}, {"member": "Mo", "r²SCAN": 1.86, "HSE06": 1.9, "DD-RSH-CAM": 1.9}, {"member": "Ru", "r²SCAN": 1.53, "HSE06": 1.43, "DD-RSH-CAM": 1.42}, {"member": "Rh", "r²SCAN": 1.27, "HSE06": 1.18, "DD-RSH-CAM": 1.02}, {"member": "Pd", "r²SCAN": 0.98, "HSE06": 0.87, "DD-RSH-CAM": 0.9}, {"member": "Ag", "note": "It isn't settled in r²SCAN.", "HSE06": 0.51, "DD-RSH-CAM": 0.6}, {"member": "Cd", "note": "It is probably shallower than is given in r²SCAN. A spread carrier makes it less sure in HSE06. It isn't settled in DD-RSH-CAM.", "r²SCAN": 0.14, "HSE06": 0.28}, {"member": "Sn", "note": "None is counted, though there may be one, in r²SCAN. It isn't settled in DD-RSH-CAM.", "HSE06": 2.17}, {"member": "Sb", "r²SCAN": 2.15, "HSE06": 2.11, "DD-RSH-CAM": 2.16}, {"member": "Ba", "r²SCAN": 0.81, "HSE06": 0.65, "DD-RSH-CAM": 0.79}, {"member": "La", "note": "None was found in each method."}, {"member": "Ce", "note": "None was found in HSE06 and DD-RSH-CAM. None is counted, though there may be one, in r²SCAN."}, {"member": "Gd", "note": "None was found in each method. Its 4f electrons are held in the core."}, {"member": "Er", "note": "None was found in each method. Its 4f electrons are held in the core."}, {"member": "Hf", "note": "None is counted, though there may be one, in each method."}, {"member": "Ta", "note": "None was found in r²SCAN.", "HSE06": 2.27, "DD-RSH-CAM": 2.32}, {"member": "W", "r²SCAN": 1.88, "HSE06": 1.92, "DD-RSH-CAM": 2.04}, {"member": "Re", "r²SCAN": 1.93, "HSE06": 1.91, "DD-RSH-CAM": 1.98}, {"member": "Ir", "r²SCAN": 1.38, "HSE06": 1.34, "DD-RSH-CAM": 1.4}, {"member": "Pt", "r²SCAN": 1.12, "HSE06": 1.06, "DD-RSH-CAM": 1.11}, {"member": "Au", "r²SCAN": 0.73, "HSE06": 0.62, "DD-RSH-CAM": 0.7}, {"member": "Pb", "r²SCAN": 1.85, "HSE06": 1.85, "DD-RSH-CAM": 1.96}, {"member": "Bi", "note": "None is counted, though there may be one, in each method."}], "agreement": {"margin": 0.05, "all methods": {"on_each_member's_sign": {"agree": 35, "disagree": 0}, "on_each_pair's_order": {"agree": 508, "disagree": 11, "too_close_to_tell": 46}}, "r²SCAN against HSE06": {"on_each_member's_sign": {"agree": 30, "disagree": 0}, "on_each_pair's_order": {"agree": 393, "disagree": 6, "too_close_to_tell": 36}, "mean_difference": 0.0763, "mean_absolute_difference_as_percent_of_the_mean_size": 11.1, "mean_absolute_difference_in_changes_between_members_as_percent_of_their_mean_size": 19.3}, "DD-RSH-CAM against HSE06": {"on_each_member's_sign": {"agree": 29, "disagree": 0}, "on_each_pair's_order": {"agree": 378, "disagree": 3, "too_close_to_tell": 25}, "mean_difference": 0.0476, "mean_absolute_difference_as_percent_of_the_mean_size": 6.1, "mean_absolute_difference_in_changes_between_members_as_percent_of_their_mean_size": 9.9}}}, {"quantity": "formation energy from the elements at 0 K, with the Fermi level in mid-gap, in eV", "methods_and_checks": ["The guest comes from its element at 0 K, and any atom that it replaces returns to its own, so no compound limits their chemical potentials. The Fermi level is in the middle of HSE06's gap, and each method has its own lowest charge there. The elements have r²SCAN's structures and magnetic orders in each method, but for weak moments and moves worth under 0.05 eV, and any change that r²SCAN found in a larger supercell is added in each. Unless it's noted otherwise, the r²SCAN and rev-vdW-DF2 values are VASP's, shifted by our DFT code's difference from it on single points in r²SCAN. The HSE06 value comes from the same code and supercells as its levels, with no dispersion forces. The rev-vdW-DF2 value comes from single points in VASP on r²SCAN's structures and spins, at each charge within 0.5 eV of the lowest in r²SCAN. HSE06's and rev-vdW-DF2's formation energies haven't been checked against measurements."], "members": [{"member": "Li", "r²SCAN": 0.85, "HSE06": 0.86, "rev-vdW-DF2": 0.39}, {"member": "Be", "r²SCAN": 0.28, "HSE06": 0.23, "rev-vdW-DF2": -0.21}, {"member": "B", "r²SCAN": 1.52, "HSE06": 1.49, "rev-vdW-DF2": 0.96}, {"member": "C", "r²SCAN": 4.81, "HSE06": 4.79, "rev-vdW-DF2": 4.01}, {"member": "Na", "note": "It has no larger supercell.", "r²SCAN": 1.85, "HSE06": 1.93, "rev-vdW-DF2": 1.58}, {"member": "Mg", "r²SCAN": -0.35, "HSE06": -0.34, "rev-vdW-DF2": -0.59}, {"member": "Si", "r²SCAN": 0.62, "HSE06": 0.56, "rev-vdW-DF2": 0.32}, {"member": "K", "note": "It was also given starting structures that our other runs suggested, which other members may have lacked.", "r²SCAN": 3.12, "HSE06": 3.29, "rev-vdW-DF2": 2.74}, {"member": "Ca", "r²SCAN": -0.28, "HSE06": -0.23, "rev-vdW-DF2": -0.46}, {"member": "Sc", "note": "HSE06's value rests on elemental Sc, and a hybrid is poorly suited to a metal with partly filled d bands.", "r²SCAN": -1.26, "HSE06": -1.35, "rev-vdW-DF2": -1.25}, {"member": "Ti", "note": "HSE06's value rests on elemental Ti, and a hybrid is poorly suited to a metal with partly filled d bands.", "r²SCAN": -0.1, "HSE06": -0.39, "rev-vdW-DF2": -0.02}, {"member": "V", "note": "HSE06's value rests on elemental V, and a hybrid is poorly suited to a metal with partly filled d bands.", "r²SCAN": 0.35, "HSE06": -0.25, "rev-vdW-DF2": 0.65}, {"member": "Cr", "note": "The charge in mid-gap is 0 in r²SCAN, −1 in HSE06, 0 in rev-vdW-DF2. HSE06's value rests on elemental Cr, and a hybrid is poorly suited to a magnetic metal.", "r²SCAN": 1.1, "HSE06": 0.84, "rev-vdW-DF2": 1.12}, {"member": "Mn", "note": "HSE06's value rests on elemental Mn, and a hybrid is poorly suited to a magnetic metal.", "r²SCAN": 0.14, "HSE06": -0.48, "rev-vdW-DF2": 0.55}, {"member": "Fe", "note": "HSE06's value rests on elemental Fe, and a hybrid is poorly suited to a magnetic metal.", "r²SCAN": 1.3, "HSE06": 0.52, "rev-vdW-DF2": 1.25}, {"member": "Co", "note": "HSE06's value rests on elemental Co, and a hybrid is poorly suited to a magnetic metal.", "r²SCAN": 1.13, "HSE06": 0.29, "rev-vdW-DF2": 1.21}, {"member": "Ni", "note": "HSE06's value rests on elemental Ni, and a hybrid is poorly suited to a magnetic metal. It has no larger supercell.", "r²SCAN": 1.37, "HSE06": 0.8, "rev-vdW-DF2": 1.2}, {"member": "Cu", "note": "The charge in mid-gap is −1 in r²SCAN, −2 in HSE06.", "r²SCAN": 1.63, "HSE06": 1.59}, {"member": "Zn", "r²SCAN": 0.18, "HSE06": 0.11, "rev-vdW-DF2": -0.1}, {"member": "Ga", "r²SCAN": -0.25, "HSE06": -0.33, "rev-vdW-DF2": -0.45}, {"member": "Ge", "r²SCAN": 0.95, "HSE06": 0.85, "rev-vdW-DF2": 0.64}, {"member": "As", "r²SCAN": 2.33, "HSE06": 2.33, "rev-vdW-DF2": 1.71}, {"member": "Sr", "r²SCAN": 0.4, "HSE06": 0.41, "rev-vdW-DF2": 0.23}, {"member": "Y", "note": "HSE06's value rests on elemental Y, and a hybrid is poorly suited to a metal with partly filled d bands.", "r²SCAN": -1.12, "HSE06": -1.19, "rev-vdW-DF2": -1.05}, {"member": "Zr", "note": "HSE06's value rests on elemental Zr, and a hybrid is poorly suited to a metal with partly filled d bands.", "r²SCAN": -0.23, "HSE06": -0.19, "rev-vdW-DF2": -0.14}, {"member": "Nb", "note": "HSE06's value rests on elemental Nb, and a hybrid is poorly suited to a metal with partly filled d bands.", "r²SCAN": 1.15, "HSE06": 1.07, "rev-vdW-DF2": 1.35}, {"member": "Mo", "note": "The charge in mid-gap is +1 in r²SCAN, 0 in HSE06, +1 in rev-vdW-DF2. HSE06's value rests on elemental Mo, and a hybrid is poorly suited to a metal with partly filled d bands.", "r²SCAN": 2.11, "HSE06": 2.13, "rev-vdW-DF2": 2.24}, {"member": "Ru", "note": "HSE06's value rests on elemental Ru, and a hybrid is poorly suited to a metal with partly filled d bands.", "r²SCAN": 1.91, "HSE06": 1.64, "rev-vdW-DF2": 1.75}, {"member": "Rh", "note": "HSE06's value rests on elemental Rh, and a hybrid is poorly suited to a metal with partly filled d bands.", "r²SCAN": 1.68, "HSE06": 1.39, "rev-vdW-DF2": 1.35}, {"member": "Pd", "note": "HSE06's value rests on elemental Pd, and a hybrid is poorly suited to a metal with partly filled d bands.", "r²SCAN": 1.83, "HSE06": 1.58, "rev-vdW-DF2": 1.47}, {"member": "Ag", "note": "The charge in mid-gap is −1 in r²SCAN, −2 in HSE06.", "r²SCAN": 2.19, "HSE06": 2.12}, {"member": "Cd", "r²SCAN": 0.62, "HSE06": 0.59, "rev-vdW-DF2": 0.43}, {"member": "Sn", "r²SCAN": 0.79, "HSE06": 0.72, "rev-vdW-DF2": 0.6}, {"member": "Sb", "r²SCAN": 2.36, "HSE06": 2.35, "rev-vdW-DF2": 2.05}, {"member": "Ba", "r²SCAN": 1.11, "HSE06": 1.09, "rev-vdW-DF2": 0.85}, {"member": "La", "note": "HSE06's value rests on elemental La, and a hybrid is poorly suited to a metal with partly filled d bands.", "r²SCAN": -0.59, "HSE06": -0.67, "rev-vdW-DF2": -0.47}, {"member": "Ce", "note": "HSE06's value rests on elemental Ce, and a hybrid is poorly suited to a metal with partly filled d bands.", "r²SCAN": -0.5, "HSE06": -1.39, "rev-vdW-DF2": -0.04}, {"member": "Gd", "note": "The 4f electrons of Gd are held in the core, in the metal too, which may move all these values alike by some tenths of an eV. Its 4f electrons are held in the core.", "r²SCAN": -0.98, "HSE06": -1.03, "rev-vdW-DF2": -0.85}, {"member": "Er", "note": "The 4f electrons of Er are held in the core, in the metal too, which may move all these values alike by some tenths of an eV. Its 4f electrons are held in the core.", "r²SCAN": -1.12, "HSE06": -1.15, "rev-vdW-DF2": -1.0}, {"member": "Hf", "note": "HSE06's value rests on elemental Hf, and a hybrid is poorly suited to a metal with partly filled d bands.", "r²SCAN": -0.19, "HSE06": -0.16, "rev-vdW-DF2": -0.11}, {"member": "Ta", "note": "HSE06's value rests on elemental Ta, and a hybrid is poorly suited to a metal with partly filled d bands.", "r²SCAN": 1.6, "HSE06": 1.6, "rev-vdW-DF2": 1.67}, {"member": "W", "note": "HSE06's value rests on elemental W, and a hybrid is poorly suited to a metal with partly filled d bands.", "r²SCAN": 2.74, "HSE06": 2.88, "rev-vdW-DF2": 2.75}, {"member": "Re", "note": "HSE06's value rests on elemental Re, and a hybrid is poorly suited to a metal with partly filled d bands.", "r²SCAN": 2.62, "HSE06": 2.6, "rev-vdW-DF2": 2.45}, {"member": "Ir", "note": "HSE06's value rests on elemental Ir, and a hybrid is poorly suited to a metal with partly filled d bands.", "r²SCAN": 1.92, "HSE06": 1.78, "rev-vdW-DF2": 1.62}, {"member": "Pt", "note": "The charge in mid-gap is −1 in r²SCAN, −1 in HSE06, 0 in rev-vdW-DF2. HSE06's value rests on elemental Pt, and a hybrid is poorly suited to a metal with partly filled d bands.", "r²SCAN": 1.66, "HSE06": 1.48, "rev-vdW-DF2": 1.35}, {"member": "Au", "r²SCAN": 1.96, "HSE06": 1.96, "rev-vdW-DF2": 1.58}, {"member": "Pb", "r²SCAN": 1.58, "HSE06": 1.58, "rev-vdW-DF2": 1.51}, {"member": "Bi", "r²SCAN": 2.25, "HSE06": 2.25, "rev-vdW-DF2": 1.87}], "agreement": {"margin": 0.1, "all methods": {"on_each_member's_sign": {"agree": 42, "disagree": 3, "too_close_to_tell": 3}, "on_each_pair's_order": {"agree": 966, "disagree": 59, "too_close_to_tell": 103}}, "HSE06 against r²SCAN": {"on_each_member's_sign": {"agree": 45, "disagree": 2, "too_close_to_tell": 1}, "on_each_pair's_order": {"agree": 1023, "disagree": 25, "too_close_to_tell": 80}, "mean_difference": -0.135, "mean_absolute_difference_as_percent_of_the_mean_size": 12.1, "mean_absolute_difference_in_changes_between_members_as_percent_of_their_mean_size": 16.6}, "rev-vdW-DF2 against r²SCAN": {"on_each_member's_sign": {"agree": 42, "disagree": 1, "too_close_to_tell": 3}, "on_each_pair's_order": {"agree": 928, "disagree": 24, "too_close_to_tell": 83}, "mean_difference": -0.142, "mean_absolute_difference_as_percent_of_the_mean_size": 19.1, "mean_absolute_difference_in_changes_between_members_as_percent_of_their_mean_size": 20.9}}}, {"quantity": "its charge with the Fermi level in mid-gap", "methods_and_checks": ["Each member is one guest atom in a supercell at one k-point, corrected for the cell's size, and usually by a larger cell in r²SCAN, which in narrow gaps has four. With VASP its structures were searched for in PBEsol and relaxed in r²SCAN, with rVV10 where that is named. The hybrids HSE06 and DD-RSH-CAM, in our DFT code, start mainly from those and from each other's, and r²SCAN's levels are set against HSE06's band edges, so the three aren't independent. Spin–orbit coupling is left out. Where an element has several sites, members may be on different ones. A value that isn't settled is left out, and the members' own records have further doubts. On 104 measured levels r²SCAN was 14% of the gap off on average, which passed our mark. It missed on 3d metals on a site and in Ge. On 105 measured levels HSE06 was 13% of the gap off on average, which passed our mark. It missed on 3d metals on a site, on interstitials and in Ge. On 98 measured levels DD-RSH-CAM was 16% of the gap off on average, which passed our mark. It missed on 3d metals on a site, on interstitials, in Ge, on single acceptors, on interstitial hydrogen and on 3d metals. The tests of the method as it's run here weren't blind: the calculation, and our rules for which values count, were refined after results on those cases had been seen, though nothing was fitted to them. In earlier blind tests against measurement, all three passed our mark on hydrogen and missed it on single donors, and r²SCAN passed it on 3d metals and missed it on single acceptors. In the tallies, a charge of 0 or two equal charges count as too close to tell."], "members": [{"member": "Li", "r²SCAN": -2.0, "HSE06": -2.0, "DD-RSH-CAM": -2.0}, {"member": "Be", "r²SCAN": -1.0, "HSE06": -1.0, "DD-RSH-CAM": -1.0}, {"member": "B", "r²SCAN": 0.0, "HSE06": 0.0, "DD-RSH-CAM": 0.0}, {"member": "C", "r²SCAN": 1.0, "HSE06": 1.0, "DD-RSH-CAM": 1.0}, {"member": "Na", "note": "It has no larger supercell.", "r²SCAN": -2.0, "HSE06": -2.0, "DD-RSH-CAM": -2.0}, {"member": "Mg", "r²SCAN": -1.0, "HSE06": -1.0}, {"member": "Si", "r²SCAN": 1.0, "HSE06": 1.0}, {"member": "K", "note": "It was also given starting structures that our other runs suggested, which other members may have lacked.", "r²SCAN": -1.0, "HSE06": -1.0, "DD-RSH-CAM": -1.0}, {"member": "Ca", "r²SCAN": -1.0, "HSE06": -1.0}, {"member": "Sc", "r²SCAN": 0.0, "HSE06": 0.0, "DD-RSH-CAM": 0.0}, {"member": "Ti", "r²SCAN": 0.0, "HSE06": 0.0, "DD-RSH-CAM": 0.0}, {"member": "V", "r²SCAN": 0.0, "HSE06": 0.0, "DD-RSH-CAM": 0.0}, {"member": "Cr", "r²SCAN": 0.0, "HSE06": -1.0, "DD-RSH-CAM": -1.0}, {"member": "Mn", "r²SCAN": -1.0, "HSE06": -1.0, "DD-RSH-CAM": -1.0}, {"member": "Fe", "r²SCAN": -1.0, "HSE06": -1.0, "DD-RSH-CAM": -1.0}, {"member": "Co", "r²SCAN": -1.0, "HSE06": -1.0}, {"member": "Ni", "note": "It has no larger supercell.", "r²SCAN": -1.0, "HSE06": -1.0}, {"member": "Cu", "r²SCAN": -1.0, "HSE06": -2.0}, {"member": "Zn", "r²SCAN": -1.0, "HSE06": -1.0}, {"member": "Ga", "r²SCAN": 0.0, "HSE06": 0.0, "DD-RSH-CAM": 0.0}, {"member": "Ge", "r²SCAN": 1.0, "HSE06": 1.0, "DD-RSH-CAM": 1.0}, {"member": "As", "r²SCAN": 0.0, "HSE06": 0.0, "DD-RSH-CAM": 1.0}, {"member": "Sr", "r²SCAN": -1.0, "HSE06": -1.0, "DD-RSH-CAM": -1.0}, {"member": "Y", "r²SCAN": 0.0, "HSE06": 0.0, "DD-RSH-CAM": 0.0}, {"member": "Zr", "r²SCAN": 1.0, "HSE06": 1.0, "DD-RSH-CAM": 1.0}, {"member": "Nb", "r²SCAN": 0.0, "HSE06": 0.0, "DD-RSH-CAM": 0.0}, {"member": "Mo", "r²SCAN": 1.0, "HSE06": 0.0, "DD-RSH-CAM": 0.0}, {"member": "Ru", "r²SCAN": 0.0, "HSE06": 0.0, "DD-RSH-CAM": 0.0}, {"member": "Rh", "r²SCAN": 0.0, "HSE06": 0.0, "DD-RSH-CAM": -1.0}, {"member": "Pd", "r²SCAN": -1.0, "HSE06": -1.0, "DD-RSH-CAM": -1.0}, {"member": "Ag", "r²SCAN": -1.0, "HSE06": -2.0, "DD-RSH-CAM": -2.0}, {"member": "Cd", "r²SCAN": -1.0, "HSE06": -1.0}, {"member": "Sn", "r²SCAN": 1.0, "HSE06": 1.0}, {"member": "Sb", "r²SCAN": 1.0, "HSE06": 1.0, "DD-RSH-CAM": 1.0}, {"member": "Ba", "r²SCAN": -1.0, "HSE06": -1.0, "DD-RSH-CAM": -1.0}, {"member": "La", "r²SCAN": 0.0, "HSE06": 0.0, "DD-RSH-CAM": 0.0}, {"member": "Ce", "r²SCAN": 0.0, "HSE06": 0.0, "DD-RSH-CAM": 0.0}, {"member": "Gd", "note": "Its 4f electrons are held in the core.", "r²SCAN": 0.0, "HSE06": 0.0, "DD-RSH-CAM": 0.0}, {"member": "Er", "note": "Its 4f electrons are held in the core.", "r²SCAN": 0.0, "HSE06": 0.0, "DD-RSH-CAM": 0.0}, {"member": "Hf", "r²SCAN": 1.0, "HSE06": 1.0, "DD-RSH-CAM": 1.0}, {"member": "Ta", "r²SCAN": 1.0, "HSE06": 1.0, "DD-RSH-CAM": 1.0}, {"member": "W", "r²SCAN": 1.0, "HSE06": 1.0, "DD-RSH-CAM": 1.0}, {"member": "Re", "r²SCAN": 0.0, "HSE06": 0.0, "DD-RSH-CAM": 0.0}, {"member": "Ir", "r²SCAN": 0.0, "HSE06": 0.0, "DD-RSH-CAM": 0.0}, {"member": "Pt", "r²SCAN": -1.0, "HSE06": -1.0, "DD-RSH-CAM": -1.0}, {"member": "Au", "r²SCAN": -1.0, "HSE06": -1.0, "DD-RSH-CAM": -1.0}, {"member": "Pb", "r²SCAN": 1.0, "HSE06": 1.0, "DD-RSH-CAM": 1.0}, {"member": "Bi", "r²SCAN": 0.0, "HSE06": 0.0, "DD-RSH-CAM": 0.0}], "agreement": {"all methods": {"on_each_member's_sign": {"agree": 29, "disagree": 0, "too_close_to_tell": 19}, "on_each_pair's_order": {"agree": 730, "disagree": 1, "too_close_to_tell": 397}}, "HSE06 against r²SCAN": {"on_each_member's_sign": {"agree": 29, "disagree": 0, "too_close_to_tell": 19}, "on_each_pair's_order": {"agree": 747, "disagree": 0, "too_close_to_tell": 381}, "mean_difference": -0.0833, "mean_absolute_difference_as_percent_of_the_mean_size": 12.5, "mean_absolute_difference_in_changes_between_members_as_percent_of_their_mean_size": 16.8}, "DD-RSH-CAM against r²SCAN": {"on_each_member's_sign": {"agree": 20, "disagree": 0, "too_close_to_tell": 19}, "on_each_pair's_order": {"agree": 462, "disagree": 1, "too_close_to_tell": 278}, "mean_difference": -0.0769, "mean_absolute_difference_as_percent_of_the_mean_size": 21.7, "mean_absolute_difference_in_changes_between_members_as_percent_of_their_mean_size": 26.6}}}, {"quantity": "the distance from the guest to its nearest atom at that charge, in Å", "methods_and_checks": ["It is VASP's, in the first supercell, after a search in PBEsol, and wasn't checked against measurement. Each functional relaxes from the last one's structure, and stops once it's predicted to gain under 8 meV more (16 in r²SCAN, after its first step), so distances may be a few hundredths of an Å off its own minimum, or still the last one's."], "members": [{"member": "Li", "r²SCAN": 2.42}, {"member": "Be", "r²SCAN": 2.25}, {"member": "B", "r²SCAN": 2.08}, {"member": "C", "r²SCAN": 1.99}, {"member": "Na", "note": "It has no larger supercell.", "r²SCAN": 2.61}, {"member": "Mg", "r²SCAN": 2.51}, {"member": "Si", "r²SCAN": 2.3}, {"member": "K", "note": "It was also given starting structures that our other runs suggested, which other members may have lacked.", "r²SCAN": 2.79}, {"member": "Ca", "r²SCAN": 2.71}, {"member": "Sc", "r²SCAN": 2.55}, {"member": "Ti", "r²SCAN": 2.46}, {"member": "V", "r²SCAN": 2.4}, {"member": "Cr", "r²SCAN": 2.38}, {"member": "Mn", "r²SCAN": 2.44}, {"member": "Fe", "r²SCAN": 2.37}, {"member": "Co", "r²SCAN": 2.34}, {"member": "Ni", "note": "It has no larger supercell.", "r²SCAN": 2.33}, {"member": "Cu", "r²SCAN": 2.34}, {"member": "Zn", "r²SCAN": 2.39}, {"member": "Ga", "r²SCAN": 2.39}, {"member": "Ge", "r²SCAN": 2.37}, {"member": "As", "r²SCAN": 2.52}, {"member": "Sr", "r²SCAN": 2.82}, {"member": "Y", "r²SCAN": 2.68}, {"member": "Zr", "r²SCAN": 2.55}, {"member": "Nb", "r²SCAN": 2.48}, {"member": "Mo", "r²SCAN": 2.4}, {"member": "Ru", "r²SCAN": 2.31}, {"member": "Rh", "r²SCAN": 2.32}, {"member": "Pd", "r²SCAN": 2.4}, {"member": "Ag", "r²SCAN": 2.48}, {"member": "Cd", "r²SCAN": 2.55}, {"member": "Sn", "r²SCAN": 2.51}, {"member": "Sb", "r²SCAN": 2.61}, {"member": "Ba", "r²SCAN": 2.92}, {"member": "La", "r²SCAN": 2.79}, {"member": "Ce", "r²SCAN": 2.74}, {"member": "Gd", "note": "Its 4f electrons are held in the core.", "r²SCAN": 2.69}, {"member": "Er", "note": "Its 4f electrons are held in the core.", "r²SCAN": 2.65}, {"member": "Hf", "r²SCAN": 2.52}, {"member": "Ta", "r²SCAN": 2.45}, {"member": "W", "r²SCAN": 2.39}, {"member": "Re", "r²SCAN": 2.33}, {"member": "Ir", "r²SCAN": 2.31}, {"member": "Pt", "r²SCAN": 2.38}, {"member": "Au", "r²SCAN": 2.45}, {"member": "Pb", "r²SCAN": 2.59}, {"member": "Bi", "r²SCAN": 2.74}]}]}